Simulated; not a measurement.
{"material": "R-3m SrCN₂(01-12) on Pmc2₁ ScAlN₂(110) [wurtzite (10-10)]", "family": "junctions of semiconductors and insulators", "design": {"substrate": "ScAlN2", "film": "SrCN2", "fit": 1}, "method": "One abrupt interface between two stoichiometric slabs in vacuum, at 0 K, with the film strained to the substrate. Indices are on the axes of each space group's standard setting. Each crystal was relaxed beforehand in r²SCAN+rVV10 in VASP. The learned potential PET-MAD ranked its faces and endings, and with D3 chose the arrangement, and but for magnetic metals and some other magnets set the film's thinning and inner displacements and each slab's far face, which DFT holds as they are. r²SCAN+rVV10 in our DFT code (PAW, 480 eV, dipole correction) relaxed up to 6 Å on each side of the interface, and the same atoms of each slab alone, for up to three pairs of endings. The values are those of the pair with the highest work of separation less the cost of its two cuts, which is the potential's less what the bare slabs gain in DFT. Band edges are those of the unstrained bulk crystals in HSE06, plus any spin–orbit shift from r²SCAN in VASP, lined up by the atoms' potentials in each slab's middle, and followed to the interface along any field there.", "check_against_measurements": {"summary": "The valence offsets were compared with published measurements on 103 pairs, whatever face was measured, and the conduction offsets on 40, many of them derived from measured gaps. They were 0.91 and 0.93 eV off (root mean square). Half of the valence offsets were within 0.38 eV, but 19 missed by over 1 eV, and the worst by 3.9 eV. Sorted afterwards, those with a face that is said to be made neutral by a partly filled plane, or with a warning of a field, did no better than predicting no change, and those with a gap of over 6 eV were about 1.2 eV off. The work and the dipole are unchecked. About a fifth of the library was added after this comparison: most of its magnets, ordered alloys and semimetals, every crystal of over 24 atoms, and those with Pr, Nd or a noble gas.", "properties": {"valence offset": {"bar": "missed, with a mean error in a change of 0.92 eV, against a bar of 0.35 and 1.76 for predicting no change", "least_change_taken_as_resolved": "0.95 eV"}, "conduction offset": {"bar": "missed, with a mean error in a change of 0.70 eV, against a bar of 0.35 and 1.42 for predicting no change", "least_change_taken_as_resolved": "0.95 eV"}}}, "known_limit": "Our DFT code often warns that a k-mesh, which is shifted off Γ, lacks the crystal's symmetry. For 107 bulk crystals with that warning, the HSE06 gaps were within 0.1 eV of VASP's. Its effect on the slabs is untested.", "warnings": ["ScAlN₂ is a small ordered cell, which stands for a crystal whose mixed atoms are usually disordered. Its gap and band edges may differ from a random one's by a few tenths of an eV.", "Nothing tests how far the two crystals would react in time, or whether this interface could be grown. Other faces, endings or oxygen contents can give very different values."], "caution": "Some of these results are doubtful; see the notes after them.", "substrate": {"formula": "ScAlN2", "space_group": "Pmc2_1", "lattice_lengths_A": [3.322, 5.916, 4.934], "face": "(110)", "cells_in_the_ending": 1, "outer_planes_before_relaxing": "ScAlN₂, ScAlN₂ at 1.0 Å, ScAlN₂ at 3.0 Å", "on_the_relaxed_bare_face": "each element's outermost atom lies at a depth of 0.0 Å for Sc, 0.1 Å for N and 0.5 Å for Al", "hse06_gap_eV": 4.21, "r2scan_rvv10_gap_without_spin_orbit_coupling_eV": 3.37, "spin_orbit_coupling_included": false, "bare_ionisation_energy_eV": 5.17, "bare_electron_affinity_eV": 0.96}, "film": {"formula": "SrCN2", "space_group": "R-3m", "lattice_lengths_A": [3.952, 3.952, 15.122], "face": "(01-12)", "cells_in_the_ending": 1, "outer_planes_before_relaxing": "N, SrC at 0.5 Å, N at 1.0 Å", "on_the_relaxed_bare_face": "each element's outermost atom lies at a depth of 0.0 Å for N, 0.3 Å for C and 0.3 Å for Sr", "note": "The lattice lengths are the unstrained crystal's, and the bare levels the strained film's.", "hse06_gap_eV": 4.41, "r2scan_rvv10_gap_without_spin_orbit_coupling_eV": 3.46, "spin_orbit_coupling_included": true, "bare_ionisation_energy_eV": 5.02, "bare_electron_affinity_eV": 0.62}, "fit": "3 cells of SrCN₂(01-12) on 2 of ScAlN₂(110), with [20-2-1] along [1-10], in 66.9 Å² and 184 atoms; the film is strained by +2.4% and −0.3% in the plane and −0.7% along its normal", "values": {"valence_offset_eV": -0.73, "conduction_offset_eV": -0.53, "work_of_separation_J_per_m2": 1.2, "shortest_distance_across_A": 1.98, "interface_dipole_eV": -0.88, "alignment": "staggered (type II), with the lower conduction edge in SrCN₂ and the higher valence edge in ScAlN₂"}, "standard_errors": {}, "definitions": {"valence_offset_eV": "The film's valence edge less the substrate's.", "conduction_offset_eV": "The film's conduction edge less the substrate's.", "work_of_separation_J_per_m2": "The energy to part the interface into two relaxed slabs, with the film still strained.", "shortest_distance_across_A": "The shortest distance between an atom of the substrate and one of the film.", "interface_dipole_eV": "How far joining raises the film's levels against the substrate's, from where a common vacuum level puts them."}, "search": ["the learned potential PET-MAD, with D3's dispersion, relaxed 32 placings, and has a work of separation of 1.32 J/m² for this one", "ScAlN₂ ends, before relaxing and in one cell of its face, in ScAlN₂, ScAlN₂ at 1.0 Å, ScAlN₂ at 3.0 Å", "SrCN₂ ends, before relaxing and in one cell of its face, in N, SrC at 0.5 Å, N at 1.0 Å", "ScAlN₂'s indices are on its ordered cell's axes, and its (110) is the (10-10) face of its parent wurtzite"], "other_endings": [], "bonding": "shortest distance across 1.98 Å (N–Al, the film's atom first); contacts within 1.17 times their covalent radii and 0.7 Å of both atoms' shortest: N–Al 1.5 per nm² at 1.98 Å, N–Sc 3.0 per nm² at 2.22–2.25 Å, Sr–N 3.0 per nm² at 2.53–2.56 Å, C–Sc 1.5 per nm² at 2.86 Å, Sr–Al 1.5 per nm² at 3.59 Å", "structure": {"cell_A": [[0.0, 6.784, 0.0], [-9.868, 0.0, 0.0], [0.0, 0.0, 50.4]], "symbols": "N Sc Al N N Al Sc N N Sc Al N N Al Sc N N Sc Al N N Al Sc N N Sc Al N N Al Sc N N Sc Al N N Al Sc N N Sc Al N N Al Sc N N Sc Al N N Al Sc N N Sc Al N N Al Sc N N Sc Al N N Al Sc N N Sc Al N N Al Sc N N Sc Al N N Al Sc N N Sc Al N N Al Sc N N Sc Al N N Al Sc N N Sc Al N N Al Sc N N Sr C N N Sr C N N Sr C N N Sr C N N Sr C N N Sr C N N Sr C N N Sr C N N Sr C N N Sr C N N Sr C N N Sr C N N Sr C N N Sr C N N Sr C N N Sr C N N Sr C N N Sr C N", "substrate_atoms": 112, "positions_from_the_learned_potential_A": [[-0.44, 4.73, 7.06], [-2.42, 4.68, 6.9], [-2.27, 1.22, 7.39], [-0.53, 1.12, 7.02], [-3.0, 6.41, 7.84], [-4.9, 6.36, 7.87], [-0.01, 2.88, 7.89], [-2.77, 2.9, 8.0], [-0.33, 6.38, 9.83], [-2.48, 6.29, 9.86], [-2.37, 2.87, 9.92], [-0.5, 2.75, 9.92], [-2.96, 1.3, 10.73], [-4.86, 1.21, 10.8], [-0.01, 4.52, 10.84], [-2.78, 4.48, 10.88], [-0.31, 1.23, 12.7], [-2.47, 1.18, 12.72], [-2.38, 4.5, 12.77], [-0.5, 4.39, 12.83], [-2.96, 2.95, 13.64], [-4.84, 2.85, 13.69], [-0.0, 6.16, 13.74], [-2.77, 6.12, 13.76], [-0.31, 2.85, 15.6], [-2.47, 2.81, 15.62], [-2.38, 6.12, 15.67], [-0.5, 6.02, 15.72], [-2.96, 4.58, 16.53], [-4.84, 4.47, 16.59], [-0.0, 1.0, 16.64], [-2.77, 0.96, 16.66], [-0.31, 4.48, 18.49], [-2.47, 4.44, 18.52], [-2.38, 0.96, 18.56], [-0.5, 0.86, 18.62], [-2.96, 6.2, 19.43], [-4.84, 6.1, 19.49], [-0.0, 2.63, 19.53], [-2.77, 2.59, 19.56], [-0.34, 6.13, 21.36], [-2.52, 6.08, 21.44], [-2.39, 2.6, 21.45], [-0.49, 2.51, 21.51], [-2.96, 1.08, 22.33], [-4.83, 0.96, 22.39], [-9.86, 4.31, 22.34], [-2.82, 4.2, 22.4], [-0.34, 0.95, 24.24], [-2.51, 1.05, 24.36], [-2.44, 4.22, 24.32], [-0.55, 4.14, 24.31], [-3.08, 2.79, 25.36], [-4.93, 2.6, 25.2], [-0.09, 5.88, 25.25], [-2.67, 5.92, 25.07], [-5.37, 4.73, 7.06], [-7.35, 4.68, 6.9], [-7.2, 1.22, 7.39], [-5.46, 1.12, 7.02], [-7.93, 6.41, 7.84], [-9.83, 6.36, 7.87], [-4.94, 2.88, 7.89], [-7.7, 2.9, 8.0], [-5.26, 6.38, 9.83], [-7.41, 6.29, 9.86], [-7.3, 2.87, 9.92], [-5.43, 2.75, 9.92], [-7.9, 1.3, 10.73], [-9.79, 1.21, 10.8], [-4.94, 4.52, 10.84], [-7.71, 4.48, 10.88], [-5.24, 1.23, 12.7], [-7.4, 1.18, 12.72], [-7.31, 4.5, 12.77], [-5.43, 4.39, 12.83], [-7.9, 2.95, 13.64], [-9.78, 2.85, 13.69], [-4.94, 6.16, 13.74], [-7.71, 6.12, 13.76], [-5.24, 2.85, 15.6], [-7.4, 2.81, 15.62], [-7.31, 6.12, 15.67], [-5.43, 6.02, 15.72], [-7.9, 4.58, 16.53], [-9.78, 4.47, 16.59], [-4.94, 1.0, 16.64], [-7.71, 0.96, 16.66], [-5.24, 4.48, 18.49], [-7.4, 4.44, 18.52], [-7.31, 0.96, 18.56], [-5.43, 0.86, 18.62], [-7.9, 6.2, 19.43], [-9.78, 6.1, 19.49], [-4.94, 2.63, 19.53], [-7.71, 2.59, 19.56], [-5.22, 6.12, 21.39], [-7.37, 6.09, 21.42], [-7.32, 2.59, 21.46], [-5.44, 2.5, 21.52], [-7.91, 1.05, 22.35], [-9.78, 0.93, 22.33], [-4.96, 4.28, 22.44], [-7.7, 4.23, 22.4], [-5.21, 0.95, 24.29], [-7.38, 0.9, 24.37], [-7.34, 4.28, 24.34], [-5.45, 4.24, 24.47], [-7.92, 2.72, 25.2], [-9.62, 2.61, 24.74], [-4.67, 5.95, 25.36], [-7.87, 5.86, 25.19], [-4.75, 1.96, 43.5], [-7.27, 1.81, 43.17], [-7.31, 5.16, 43.21], [-6.56, 6.09, 42.89], [-7.26, 1.81, 40.6], [-9.84, 1.58, 40.22], [-6.55, 2.71, 40.17], [-5.84, 3.61, 39.74], [-6.42, 6.22, 37.59], [-5.78, 3.76, 37.1], [-9.07, 2.63, 37.1], [-8.42, 3.55, 36.61], [-5.62, 3.94, 34.49], [-8.26, 3.73, 34.0], [-8.26, 0.34, 34.0], [-7.61, 1.27, 33.51], [-4.92, 1.65, 31.35], [-7.47, 1.32, 30.89], [-7.5, 4.72, 30.82], [-6.8, 5.59, 30.3], [-7.47, 1.33, 28.2], [-7.19, 5.33, 27.63], [-6.57, 1.89, 27.6], [-5.64, 2.49, 27.04], [-1.46, 6.48, 43.5], [-3.98, 6.33, 43.17], [-4.02, 2.89, 43.21], [-3.27, 3.83, 42.89], [-3.97, 6.33, 40.6], [-6.55, 6.1, 40.22], [-3.26, 0.45, 40.17], [-2.55, 1.35, 39.74], [-3.13, 3.96, 37.59], [-2.49, 1.49, 37.1], [-5.78, 0.36, 37.1], [-5.13, 1.29, 36.61], [-2.33, 1.68, 34.49], [-4.97, 1.47, 34.0], [-4.97, 4.86, 34.0], [-4.32, 5.79, 33.51], [-1.63, 6.1, 31.39], [-4.2, 5.98, 30.83], [-4.24, 2.57, 30.91], [-3.56, 3.49, 30.47], [-4.62, 5.84, 27.58], [-3.39, 3.29, 27.84], [-3.75, 6.66, 27.95], [-2.92, 0.65, 28.37], [-8.04, 4.22, 43.5], [-0.69, 4.07, 43.17], [-0.73, 0.63, 43.21], [-9.85, 1.57, 42.89], [-0.69, 4.07, 40.6], [-3.26, 3.84, 40.22], [-9.84, 4.97, 40.17], [-9.12, 5.87, 39.74], [-9.71, 1.7, 37.59], [-9.07, 6.02, 37.1], [-2.49, 4.89, 37.1], [-1.84, 5.81, 36.61], [-8.91, 6.2, 34.49], [-1.68, 5.99, 34.0], [-1.68, 2.6, 34.0], [-1.03, 3.53, 33.51], [-8.21, 3.84, 31.32], [-0.96, 3.6, 31.01], [-0.91, 0.21, 30.98], [-0.18, 1.11, 30.56], [-0.91, 3.61, 28.41], [-0.28, 1.21, 28.07], [-0.45, 4.62, 27.92], [-9.81, 5.63, 27.43]], "relaxed_positions_A": [[-0.44, 4.73, 7.06], [-2.42, 4.68, 6.9], [-2.27, 1.22, 7.39], [-0.53, 1.12, 7.02], [-3.0, 6.41, 7.84], [-4.9, 6.36, 7.87], [-0.01, 2.88, 7.89], [-2.77, 2.9, 8.0], [-0.33, 6.38, 9.83], [-2.48, 6.29, 9.86], [-2.37, 2.87, 9.92], [-0.5, 2.75, 9.92], [-2.96, 1.3, 10.73], [-4.86, 1.21, 10.8], [-0.01, 4.52, 10.84], [-2.78, 4.48, 10.88], [-0.31, 1.23, 12.7], [-2.47, 1.18, 12.72], [-2.38, 4.5, 12.77], [-0.5, 4.39, 12.83], [-2.96, 2.95, 13.64], [-4.84, 2.85, 13.69], [-0.0, 6.16, 13.74], [-2.77, 6.12, 13.76], [-0.31, 2.85, 15.6], [-2.47, 2.81, 15.62], [-2.38, 6.12, 15.67], [-0.5, 6.02, 15.72], [-2.96, 4.58, 16.53], [-4.84, 4.47, 16.59], [-0.0, 1.0, 16.64], [-2.77, 0.96, 16.66], [-0.31, 4.48, 18.49], [-2.47, 4.44, 18.52], [-2.38, 0.96, 18.56], [-0.5, 0.86, 18.62], [-2.96, 6.2, 19.43], [-4.84, 6.1, 19.49], [-0.0, 2.63, 19.53], [-2.77, 2.59, 19.56], [-0.34, 6.13, 21.36], [-2.52, 6.08, 21.44], [-2.38, 2.6, 21.44], [-0.49, 2.51, 21.52], [-2.96, 1.08, 22.33], [-4.83, 0.96, 22.38], [-9.87, 4.31, 22.34], [-2.82, 4.19, 22.4], [-0.34, 0.95, 24.25], [-2.5, 1.03, 24.35], [-2.44, 4.21, 24.32], [-0.55, 4.14, 24.32], [-3.06, 2.77, 25.36], [-4.9, 2.59, 25.2], [-0.07, 5.88, 25.26], [-2.71, 5.91, 25.05], [-5.37, 4.73, 7.06], [-7.35, 4.68, 6.9], [-7.2, 1.22, 7.39], [-5.46, 1.12, 7.02], [-7.93, 6.41, 7.84], [-9.83, 6.36, 7.87], [-4.94, 2.88, 7.89], [-7.7, 2.9, 8.0], [-5.26, 6.38, 9.83], [-7.41, 6.29, 9.86], [-7.3, 2.87, 9.92], [-5.43, 2.75, 9.92], [-7.9, 1.3, 10.73], [-9.79, 1.21, 10.8], [-4.94, 4.52, 10.84], [-7.71, 4.48, 10.88], [-5.24, 1.23, 12.7], [-7.4, 1.18, 12.72], [-7.31, 4.5, 12.77], [-5.43, 4.39, 12.83], [-7.9, 2.95, 13.64], [-9.78, 2.85, 13.69], [-4.94, 6.16, 13.74], [-7.71, 6.12, 13.76], [-5.24, 2.85, 15.6], [-7.4, 2.81, 15.62], [-7.31, 6.12, 15.67], [-5.43, 6.02, 15.72], [-7.9, 4.58, 16.53], [-9.78, 4.47, 16.59], [-4.94, 1.0, 16.64], [-7.71, 0.96, 16.66], [-5.24, 4.48, 18.49], [-7.4, 4.44, 18.52], [-7.31, 0.96, 18.56], [-5.43, 0.86, 18.62], [-7.9, 6.2, 19.43], [-9.78, 6.1, 19.49], [-4.94, 2.63, 19.53], [-7.71, 2.59, 19.56], [-5.22, 6.11, 21.4], [-7.38, 6.09, 21.42], [-7.31, 2.59, 21.46], [-5.44, 2.5, 21.52], [-7.9, 1.05, 22.35], [-9.77, 0.93, 22.33], [-4.96, 4.27, 22.45], [-7.71, 4.23, 22.41], [-5.21, 0.95, 24.29], [-7.38, 0.91, 24.38], [-7.33, 4.27, 24.34], [-5.44, 4.22, 24.48], [-7.93, 2.73, 25.22], [-9.63, 2.6, 24.74], [-4.69, 5.95, 25.36], [-7.85, 5.86, 25.21], [-4.77, 1.94, 43.45], [-7.3, 1.78, 43.12], [-7.33, 5.13, 43.17], [-6.59, 6.07, 42.84], [-7.29, 1.79, 40.55], [-9.87, 1.55, 40.17], [-6.57, 2.69, 40.12], [-5.86, 3.59, 39.69], [-6.45, 6.2, 37.54], [-5.8, 3.73, 37.05], [-9.09, 2.6, 37.05], [-8.44, 3.53, 36.56], [-5.64, 3.91, 34.45], [-8.28, 3.71, 33.96], [-8.28, 0.32, 33.95], [-7.64, 1.24, 33.46], [-4.92, 1.66, 31.34], [-7.46, 1.31, 30.84], [-7.5, 4.71, 30.82], [-6.79, 5.58, 30.32], [-7.44, 1.3, 28.2], [-7.18, 5.24, 27.6], [-6.54, 1.87, 27.61], [-5.62, 2.47, 27.04], [-1.48, 6.46, 43.45], [-4.01, 6.31, 43.12], [-4.04, 2.87, 43.17], [-3.3, 3.81, 42.84], [-4.0, 6.31, 40.55], [-6.58, 6.08, 40.17], [-3.28, 0.43, 40.12], [-2.57, 1.33, 39.69], [-3.16, 3.93, 37.54], [-2.51, 1.47, 37.05], [-5.8, 0.34, 37.05], [-5.15, 1.26, 36.56], [-2.35, 1.65, 34.45], [-4.99, 1.45, 33.96], [-5.0, 4.84, 33.95], [-4.35, 5.76, 33.46], [-1.62, 6.09, 31.37], [-4.19, 6.01, 30.74], [-4.25, 2.59, 30.91], [-3.56, 3.51, 30.47], [-4.61, 5.83, 27.6], [-3.38, 3.32, 27.81], [-3.74, 6.67, 27.96], [-2.91, 0.66, 28.39], [-8.06, 4.2, 43.45], [-0.72, 4.04, 43.12], [-0.75, 0.61, 43.17], [-9.88, 1.55, 42.84], [-0.71, 4.05, 40.55], [-3.29, 3.81, 40.17], [-9.86, 4.95, 40.12], [-9.15, 5.85, 39.69], [-9.74, 1.67, 37.54], [-9.09, 5.99, 37.05], [-2.51, 4.86, 37.05], [-1.86, 5.79, 36.56], [-8.93, 6.17, 34.45], [-1.71, 5.97, 33.96], [-1.71, 2.58, 33.95], [-1.06, 3.5, 33.46], [-8.22, 3.83, 31.3], [-0.97, 3.59, 30.97], [-0.89, 0.21, 30.95], [-0.17, 1.11, 30.54], [-0.9, 3.62, 28.41], [-0.23, 1.24, 28.03], [-0.43, 4.63, 27.93], [-9.79, 5.64, 27.46]], "largest_force_eV_per_A": 0.056}, "notes_on_the_results": {"warnings": ["The joined cell has rearranged, moving an atom of N in SrCN₂ by 1.3 Å, and another search could end elsewhere."]}, "run_times": ["structure search with the learned potential PET-MAD and D3 (184 atoms): 464 s on 16 vCPUs (AMD EPYC).", "r²SCAN+rVV10 potentials and edges of a bulk crystal in our DFT code, 2 runs (4 to 8 atoms): 4 to 8 s each on 16 vCPUs (AMD EPYC).", "HSE06 band edges of a bulk crystal in our DFT code, 2 runs (4 to 8 atoms): 5 to 6 s each on 16 vCPUs (AMD EPYC).", "r²SCAN+rVV10 relaxation of a slab in our DFT code, 3 runs (72 to 184 atoms): 47 to 697 s each on 16 vCPUs (AMD EPYC, Intel Xeon).", "r²SCAN+rVV10 single point of a slab in our DFT code, 3 runs (72 to 184 atoms): 38 to 188 s each on 16 vCPUs (AMD EPYC, Intel Xeon)."]}